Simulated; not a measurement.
{"property": "nucleation of a metal on a surface: a small cluster, flat against heaped", "metal": "Mg", "atoms": 6, "substrate": "Ru(0001), with a full layer of H in fcc hollows", "series": ["Mg clusters on Ru(0001), with a full layer of H in fcc hollows, by the number of atoms", "Clusters of 6 atoms on Ru(0001), with a full layer of H in fcc hollows, by the metal", "Clusters of 6 Mg atoms, by the substrate"], "slab": "The slab was cut from the bulk crystal, with 4 atomic layers. The lowest 2 are held at the bulk's places. Its cell has 80 atoms.", "method": "Plane-wave PAW DFT, with a dipole correction, a 3×3 k-mesh and 0.15 eV of Gaussian smearing, from which the energies are extrapolated to none. r²SCAN+rVV10 (cutoff 510 eV) chose the structures. RPBE (510 eV) and PBEsol (510 eV) relaxed those again wherever they give a value, with no wider search. All are on r²SCAN+rVV10's lattice. In the DFT code each final energy had a search for lower electronic states with collinear spins, which doesn't try every magnetic order. There is no spin–orbit, zero-point or thermal term, and no vibrations were calculated. The free atom is in each method's lowest state, which needn't be the real atom's.", "search": "The learned potentials PET-MAD-S v1.6.0 and PET-OMat-S v1.0.0 (with D3) and a third one relaxed 490 random, grown and altered starts, and any that split or came within 4.3 Å of its periodic image was dropped. r²SCAN+rVV10 at 450 eV on a 2×2 k-mesh shifted off Γ began to relax 21 of their low structures, and went on with 4, of which 4 had the full settings. A potential also chose some of the relaxations' steps, but every structure here ends on DFT's own forces (at most 0.06 eV/Å, or 0.08 in the other relaxed methods).", "definitions": "A cluster is heaped if an atom sits on top of others, or stands over 1.2 Å above one and clearly further from the slab, so an upright one counts. Any other is called flat, and can be tilted, puckered or even three-dimensional. Either may be a saddle. One under which a bond of the slab has parted counts apart, as reacted. Reactions, alloying and defects weren't searched for. But for their difference, the energies are of the lower of flat and heaped, and a positive binding is a gain.", "known_errors": "This method missed our own marks against measurements. In r²SCAN+rVV10, dimers' binding on metals had a median error of 47% (0.09 eV; always guessing the measured median gives 34%), too strong in 6 of 14, with the right sign in 10 of 11 changes over 0.1 eV. Lone atoms' binding, nearly all on metals, had a median error of 26% (0.53 eV; always guessing the measured median gives 15%), too strong in 21 of 26, with the right sign in 48 of 62 changes over 0.1 eV. Whether the flat cluster of six is the lower gave the observed wetting in 50 of 59 pairs, and wrongly said 'wets' in 9 and 'does not wet' in 0, while guessing that metals alone are wetted gets 50. No nitride, silica or passivated face was among these. A search of twice the effort from another seed, on 25 random pairs of this sort, ended over 0.1 eV lower for 8 of 129 structures and as much higher for 1 (by at most 1.2 eV, or 11% of that one's binding against free atoms). It found 6 forms that the first hadn't, and missed 3. With a denser mesh (and a metal one layer thicker) or a wider sheet, the binding per atom of 12 clusters of four against free atoms moved by at most 0.09 eV (2%). Heaped less flat moved by at most 0.11 eV (10% of its mean size), but for one case whose new search missed the lowest heap, by 2.0 eV.", "energies_eV": {"heaped less flat, for the whole cluster (positive if flat is lower)": {"r²SCAN+rVV10": 0.3, "RPBE": 0.22}, "binding per atom, against lone adatoms": {"r²SCAN+rVV10": 0.22, "RPBE": 0.28, "PBEsol": 0.21}, "binding of the last atom, against a lone adatom": {"r²SCAN+rVV10": 0.35, "RPBE": 0.43, "PBEsol": 0.32}, "energy per atom over the bulk metal": {"r²SCAN+rVV10": -0.04, "RPBE": 0.16, "PBEsol": -0.03}, "binding per atom, against free atoms": {"r²SCAN+rVV10": 1.86, "RPBE": 1.18, "PBEsol": 1.74}, "binding against two clusters, of 4 and 2 atoms": {"r²SCAN+rVV10": 0.45, "RPBE": 0.48, "PBEsol": 0.45}, "binding against two clusters, of 3 and 3 atoms": {"r²SCAN+rVV10": -0.11, "RPBE": 0.07, "PBEsol": -0.07}}, "agreement_on_the_sign": {"heaped less flat, for the whole cluster (positive if flat is lower)": "all 2 methods agree", "binding per atom, against lone adatoms": "all 3 methods agree"}, "changes_of_form": ["In PBEsol the heaped cluster became flat."], "structures_in_r²SCAN+rVV10": {"surface_cell_ang": [[10.79, 0.0], [-5.39, 9.34]], "flat": {"shape": "planar", "raised_atoms": 0, "distances_between_neighbours_ang": [2.97, 2.97, 2.97, 2.97, 2.97, 2.97, 3.04, 3.04, 3.04], "each_atom's_nearest_in_the_slab_ang": ["H 2.06, H 2.25, H 2.25", "H 2.06, H 2.25, H 2.25", "H 2.06, H 2.25, H 2.25", "H 2.04, H 2.04, H 2.34, Ru 2.74, Ru 2.97, Ru 2.97", "H 2.04, H 2.04, H 2.34, Ru 2.74, Ru 2.97, Ru 2.97", "H 2.04, H 2.04, H 2.34, Ru 2.74, Ru 2.97, Ru 2.97"], "heights_over_the_clean_slab's_highest_atom_but_H_ang": [2.55, 2.55, 2.54, 2.44, 2.44, 2.44], "largest_move_of_a_slab_atom_but_H_ang": 0.07, "bader_charge_e": 5.24, "atoms'_Hirshfeld_moments_muB": [0.0, 0.0, 0.0, 0.0, 0.0, 0.0], "moment_of_the_cell_muB": 0.0, "work_function_eV": 3.85, "binding_within_the_cluster_lifted_off_and_frozen_eV": 1.92, "binding_of_that_frozen_cluster_to_the_slab_eV": 9.21, "distance_to_its_periodic_image_ang": 4.9, "atoms_from_its_middle_ang": ["Mg -1.52 0.88 0.05", "Mg 0.00 -1.76 0.05", "Mg 1.52 0.88 0.05", "Mg 2.97 -1.71 -0.05", "Mg -2.97 -1.71 -0.05", "Mg 0.00 3.43 -0.05"], "nearest_slab_atoms_ang": ["H -1.37 3.93 -1.47", "H 2.72 -3.16 -1.47", "H 4.09 -0.78 -1.47", "H -2.72 -3.16 -1.47", "H -4.09 -0.78 -1.47", "H 1.37 3.93 -1.47", "H 2.74 1.58 -1.45", "H -2.74 1.58 -1.45", "H 0.00 -3.16 -1.45", "H 0.00 1.56 -1.46", "H -1.35 -0.78 -1.46", "H 1.35 -0.78 -1.46", "Ru 0.00 4.69 -2.48", "Ru -4.07 -2.35 -2.48", "Ru 4.07 -2.35 -2.48", "Ru 1.37 2.34 -2.46", "Ru -1.37 2.34 -2.46", "Ru -2.71 0.01 -2.46", "Ru 2.72 0.01 -2.46", "Ru 1.35 -2.36 -2.46", "Ru -1.35 -2.36 -2.46", "Ru 0.00 0.00 -2.43", "H 0.00 6.23 -1.40"]}, "heaped": {"shape": "three-dimensional", "raised_atoms": 1, "distances_between_neighbours_ang": [2.97, 2.97, 2.97, 2.98, 2.99, 3.0, 3.0, 3.0, 3.01], "each_atom's_nearest_in_the_slab_ang": ["H 2.00, H 2.05, Ru 2.72, Ru 2.92, Ru 2.99", "H 2.02, H 2.09, H 2.21, Ru 2.77, Ru 2.86, Ru 2.95", "H 1.98, H 2.14, Ru 2.77, Ru 2.89, Ru 3.05", "H 2.76, H 2.86, H 3.04", "H 1.99, H 2.14, H 2.18, Ru 2.79, Ru 2.83, Ru 2.94", "H 2.00, H 2.13, H 2.22, Ru 2.79, Ru 2.84, Ru 2.96"], "heights_over_the_clean_slab's_highest_atom_but_H_ang": [2.4, 2.42, 2.45, 3.47, 2.4, 2.42], "largest_move_of_a_slab_atom_but_H_ang": 0.05, "atoms'_Hirshfeld_moments_muB": [0.0, 0.0, 0.0, 0.0, 0.0, 0.0], "moment_of_the_cell_muB": 0.0, "work_function_eV": 3.55, "binding_within_the_cluster_lifted_off_and_frozen_eV": 2.12, "binding_of_that_frozen_cluster_to_the_slab_eV": 8.71, "distance_to_its_periodic_image_ang": 5.2, "atoms_from_its_middle_ang": ["Mg -2.89 0.72 -0.19", "Mg -1.73 -2.06 -0.18", "Mg 1.24 -2.21 -0.14", "Mg -0.15 0.25 0.88", "Mg 0.89 2.86 -0.19", "Mg 2.62 0.44 -0.18"], "nearest_slab_atoms_ang": ["H 1.10 -3.54 -1.59", "H -0.31 3.58 -1.60", "H -1.58 1.25 -1.60", "H 3.84 1.21 -1.57", "H -1.65 -3.53 -1.57", "H -4.33 1.22 -1.55", "H -3.03 -1.16 -1.53", "H 2.49 -1.19 -1.55", "H 2.42 3.56 -1.52", "H 1.04 1.17 -1.56", "H -0.26 -1.11 -1.52", "Ru -2.97 2.01 -2.59", "Ru 2.45 -2.72 -2.58", "Ru -2.98 -2.71 -2.56", "Ru 3.81 -0.37 -2.57", "Ru 1.08 4.33 -2.56", "Ru -0.27 1.98 -2.62", "Ru 2.43 1.99 -2.55", "Ru -0.27 -2.70 -2.56", "Ru -1.61 -0.36 -2.58", "Ru 1.08 -0.37 -2.57", "Ru -4.33 -0.36 -2.57", "H -2.96 3.48 -1.53", "H 3.74 -3.47 -1.53", "H -4.29 -3.49 -1.51", "H 5.12 -1.10 -1.51"]}}, "lone_adatom": {"binding_against_the_free_atom_eV": {"r²SCAN+rVV10": 1.63, "RPBE": 0.89, "PBEsol": 1.54}, "in_r²SCAN+rVV10": {"each_atom's_nearest_in_the_slab_ang": ["H 2.02, H 2.02, H 2.02, Ru 2.71, Ru 2.71, Ru 2.71"], "heights_over_the_clean_slab's_highest_atom_but_H_ang": [2.22], "largest_move_of_a_slab_atom_but_H_ang": 0.05, "bader_charge_e": 1.32, "atoms'_Hirshfeld_moments_muB": [-0.2], "moment_of_the_cell_muB": -0.2, "work_function_eV": 3.98}}, "free_atom's_unpaired_electrons": {"r²SCAN+rVV10": 0.0, "RPBE": 0.0, "PBEsol": 0.0}, "bulk_metal_cohesive_energy_eV": {"r²SCAN+rVV10": 1.82, "RPBE": 1.33, "PBEsol": 1.72}, "clean_slab_in_r²SCAN+rVV10": {"work_function_eV": 5.06}, "other_runs": "Those of the lone adatom, the clean slab and the other references are in this pair's record of two atoms, and each smaller cluster's in its own.", "run_times": ["relaxations with a learned potential, and not DFT, 5 runs (86 atoms): 1 to 28 s each on one shared H100.", "search for a cluster's structures on the learned potential PET-MAD-S v1.6.0 (86 atoms): 358 s on 8 vCPUs (Intel Xeon).", "search for a cluster's structures on the learned potential PET-OMat-S v1.0.0 (86 atoms): 211 s on 8 vCPUs (Intel Xeon).", "r²SCAN+rVV10 points of a first look at a cluster, in the DFT code, 8 runs (86 atoms): 10 to 11 s each on one H100.", "r²SCAN+rVV10 points of a first look at a cluster (first steps chosen on PET-OMat-S v1.0.0, corrected to them), in the DFT code, 8 runs (86 atoms): 15 to 27 s each on one H100.", "r²SCAN+rVV10 points of a first look at a cluster (first steps chosen on PET-MAD-S v1.6.0, corrected to them), in the DFT code, 5 runs (86 atoms): 19 to 30 s each on one H100.", "r²SCAN+rVV10 points that relax a cluster, with the search for lower states (first steps chosen on PET-OMat-S v1.0.0, corrected to them), in the DFT code (86 atoms): 46 s on one H100.", "r²SCAN+rVV10 points that relax a cluster, with the search for lower states, in the DFT code, 3 runs (86 atoms): 42 to 49 s each on one H100.", "RPBE points that relax a cluster, with the search for lower states, in the DFT code, 2 runs (86 atoms): 27 s each on one H100.", "PBEsol points that relax a cluster, with the search for lower states, in the DFT code, 2 runs (86 atoms): 23 to 40 s each on one H100.", "r²SCAN+rVV10 single points of a cluster lifted off its slab, with the search for lower states, in the DFT code, 2 runs (6 atoms): 12 to 17 s each on one H100."]}